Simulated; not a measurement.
{"material": "Cmcm ScSi(010) on Pnma Rb₂ZnCl₄(001)", "family": "metals on semiconductors and insulators", "design": {"substrate": "Rb2ZnCl4", "film": "ScSi", "fit": 1}, "method": "One abrupt interface between two stoichiometric slabs in vacuum, at 0 K, with the film strained to the substrate. Indices are on the axes of each space group's standard setting. Each crystal was relaxed beforehand in r²SCAN+rVV10 in VASP. The learned potential PET-MAD ranked its faces and endings, and with D3 chose the arrangement, and but for magnetic metals and some other magnets set the film's thinning and inner displacements and each slab's far face, which DFT holds as they are. r²SCAN+rVV10 in our DFT code (PAW, 480 eV, dipole correction) relaxed up to 6 Å on each side of the interface, and the same atoms of each slab alone, for up to three pairs of endings. The values are those of the pair with the highest work of separation less the cost of its two cuts, which is the potential's less what the bare slabs gain in DFT. Band edges are those of the unstrained bulk crystals in HSE06, plus any spin–orbit shift from r²SCAN in VASP, lined up by the atoms' potentials in each slab's middle, and followed to the interface along any field there.", "check_against_measurements": {"summary": "The barriers were compared with published measurements on 249 pairs, whatever face was measured and with a pair's two barriers related by its measured gap, and were 0.45 eV off for electrons and 0.53 for holes (root mean square), with the largest misses on wide gaps. Their differences between two substrates under one metal beat predicting none, though for electrons only narrowly without the gaps of over 5 eV, but those between two metals on one substrate didn't: they were 0.44 eV off against 0.38, though 70% of those measured at 0.2 eV or more had the right sign. The works were compared with those of 62 pairs, mostly from liquid drops on ceramics or glass and then raised by 28% (the median by which the solid metals' calculated surface energies exceed their liquids' measured surface tensions), and were 0.76 J/m² too high on average, most of all on nitrides, SiC and diamond, and their differences were worse than predicting none (1.04 against 0.54 J/m²). The dipole is unchecked. Where two metals' barriers were calculated to differ by 0.65 eV or more, the measured difference was typically a third of that, so a ranking of metals is the calculation's, and may not hold in real contacts. The 25 electron barriers that were calculated at 0.6 eV or less, with 1.5 eV or more for holes, were 0.5 eV too low on average. About a fifth of the library was added after this comparison: most of its magnets, ordered alloys and semimetals, every crystal of over 24 atoms, and those with Pr, Nd or a noble gas. Eleven electron barriers with those metals, seven of them Cr's, were then 0.77 eV off, or 0.43 without Cr on BN, which was 2.2 eV too low. Three more were stopped unfinished.", "properties": {"electron barrier": {"bar": "missed, with an error in a change of substrate of 0.63 eV, against a bar of 0.40 and 1.31 for predicting no change", "least_change_taken_as_resolved": "0.65 eV"}, "hole barrier": {"bar": "missed, with an error in a change of substrate of 0.80 eV, against a bar of 0.40 and 1.71 for predicting no change", "least_change_taken_as_resolved": "0.8 eV"}}, "failed": {"a barrier's change between two metals on one substrate": "an error of 0.44 eV, against a bar of 0.40 and 0.38 for predicting no change", "work of separation": "an error in a change of 1.04 J/m², against a bar of 0.45 and 0.54 for predicting no change"}}, "known_limit": "Against measurements of liquid metals on crystals with a gap, this method's works of separation did worse than predicting no change. They are those of ideal, clean faces, and can be many times the measured ones, above all on diamond, SiC and nitrides.", "warnings": ["Only those faces of Rb₂ZnCl₄ that have small cells were tried, so it may have one of lower energy.", "Nothing tests how far the two crystals would react in time, or whether this interface could be grown. Other faces, endings or oxygen contents can give very different values."], "caution": "Some of these results are doubtful; see the notes after them.", "substrate": {"formula": "Rb2ZnCl4", "space_group": "Pnma", "lattice_lengths_A": [9.216, 7.102, 12.592], "face": "(001)", "cells_in_the_ending": 1, "outer_planes_before_relaxing": "RbCl₂, RbZnCl₂ at 1.2 Å", "on_the_relaxed_bare_face": "each element's outermost atom lies at a depth of 0.0 Å for Cl, 0.4 Å for Rb and 1.4 Å for Zn", "hse06_gap_eV": 5.96, "r2scan_rvv10_gap_without_spin_orbit_coupling_eV": 5.14, "spin_orbit_coupling_included": true, "bare_ionisation_energy_eV": 7.72, "bare_electron_affinity_eV": 1.76}, "film": {"formula": "ScSi", "space_group": "Cmcm", "lattice_lengths_A": [3.986, 9.885, 3.663], "face": "(010)", "cells_in_the_ending": 1, "outer_planes_before_relaxing": "Sc, Si at 0.6 Å, Si at 2.2 Å, Sc at 2.8 Å", "on_the_relaxed_bare_face": "each element's outermost atom lies at a depth of 0.0 Å for Sc and 0.4 Å for Si", "note": "The lattice lengths are the unstrained crystal's, and the bare levels the strained film's.", "bare_work_function_eV": 2.66}, "fit": "9 cells of ScSi(010) on 2 of Rb₂ZnCl₄(001), with [100] along [1-10], in 130.9 Å² and 192 atoms; the film is strained by +4.8% and −4.9% in the plane and +0.5% along its normal", "values": {"electron_barrier_eV": -0.01, "hole_barrier_eV": 5.97, "work_of_separation_J_per_m2": 0.38, "shortest_distance_across_A": 2.66, "interface_dipole_eV": 0.91}, "standard_errors": {"electron_barrier_eV": 0.2, "hole_barrier_eV": 0.2, "interface_dipole_eV": 0.2}, "definitions": {"electron_barrier_eV": "The substrate's conduction edge less the Fermi level.", "hole_barrier_eV": "The Fermi level less the substrate's valence edge.", "work_of_separation_J_per_m2": "The energy to part the interface into two relaxed slabs, with the film still strained.", "shortest_distance_across_A": "The shortest distance between an atom of the substrate and one of the film.", "interface_dipole_eV": "How far joining raises the film's levels against the substrate's, from where a common vacuum level puts them.", "standard_errors": "Rough allowances for tied endings, a field in a slab, charge in r²SCAN's bands or a semimetal's gap on the k-mesh. They aren't statistical, and leave out the method's own error."}, "search": ["the learned potential PET-MAD, with D3's dispersion, relaxed 32 placings, and has a work of separation of 0.67 J/m² for this one", "Rb₂ZnCl₄ ends, before relaxing and in one cell of its face, in RbCl₂, RbZnCl₂ at 1.2 Å", "ScSi ends, before relaxing and in one cell of its face, in Sc, Si at 0.6 Å, Si at 2.2 Å, Sc at 2.8 Å"], "other_endings": [], "bonding": "shortest distance across 2.66 Å (Sc–Cl, the film's atom first); contacts within 1.17 times their covalent radii and 0.7 Å of both atoms' shortest: Sc–Cl 5.3 per nm² at 2.66–3.04 Å, Si–Rb 1.5 per nm² at 3.51–3.60 Å, Sc–Rb 2.3 per nm² at 3.64–3.79 Å", "structure": {"cell_A": [[7.102, 9.216, 0.0], [-7.102, 9.216, 0.0], [0.0, 0.0, 44.8]], "symbols": "Rb Cl Cl Cl Cl Rb Zn Zn Rb Cl Cl Cl Cl Rb Rb Cl Cl Cl Cl Rb Zn Zn Rb Cl Cl Cl Cl Rb Rb Cl Cl Cl Cl Rb Zn Zn Rb Cl Cl Cl Cl Rb Rb Cl Cl Cl Cl Rb Zn Zn Rb Cl Cl Cl Cl Rb Rb Cl Cl Cl Cl Rb Zn Zn Rb Cl Cl Cl Cl Rb Rb Cl Cl Cl Cl Rb Zn Zn Rb Cl Cl Cl Cl Rb Sc Si Si Sc Sc Si Si Sc Sc Si Si Sc Sc Si Si Sc Sc Si Si Sc Sc Si Si Sc Sc Si Si Sc Sc Si Si Sc Sc Si Si Sc Sc Si Si Sc Sc Si Si Sc Sc Si Si Sc Sc Si Si Sc Sc Si Si Sc Sc Si Si Sc Sc Si Si Sc Sc Si Si Sc Sc Si Si Sc Sc Si Si Sc Sc Si Si Sc Sc Si Si Sc Sc Si Si Sc Sc Si Si Sc Sc Si Si Sc Sc Si Si Sc Sc Si Si Sc Sc Si Si Sc", "substrate_atoms": 84, "positions_from_the_learned_potential_A": [[-1.75, 14.21, 6.58], [3.61, 7.66, 6.77], [-0.04, 16.9, 6.75], [-1.79, 11.11, 7.4], [1.76, 4.46, 7.48], [-5.32, 10.32, 7.76], [1.77, 6.72, 7.65], [-1.78, 11.78, 9.55], [5.33, 8.08, 9.74], [-1.79, 14.02, 9.83], [1.76, 7.49, 9.81], [-3.57, 10.85, 10.57], [0.02, 1.64, 10.57], [1.78, 4.44, 10.87], [1.78, 9.06, 12.73], [3.51, 6.26, 12.99], [0.04, 6.26, 12.99], [1.78, 2.93, 13.82], [-1.78, 9.39, 13.86], [-1.78, 12.66, 13.92], [5.33, 7.15, 13.99], [-5.33, 11.28, 15.92], [1.78, 5.77, 15.98], [1.78, 9.04, 16.05], [-1.78, 15.5, 16.09], [-3.51, 12.17, 16.91], [-0.04, 12.17, 16.91], [-1.78, 9.37, 17.17], [-1.77, 14.14, 18.93], [3.63, 7.83, 19.74], [0.0, 16.93, 19.7], [-2.06, 11.27, 20.31], [1.73, 4.72, 19.72], [-5.37, 10.55, 19.35], [1.77, 6.84, 20.5], [-1.72, 11.58, 22.5], [5.41, 7.52, 22.42], [-2.17, 13.77, 23.04], [1.64, 6.97, 22.85], [-3.16, 10.09, 23.52], [0.59, 0.79, 22.55], [1.96, 3.74, 22.7], [-1.75, 4.99, 6.58], [-3.5, 7.66, 6.77], [-0.04, 7.68, 6.75], [5.32, 11.11, 7.4], [1.76, 13.67, 7.48], [1.78, 10.32, 7.76], [1.77, 15.94, 7.65], [-1.78, 2.57, 9.55], [-1.77, 8.08, 9.74], [-1.79, 4.8, 9.83], [-5.34, 7.49, 9.81], [3.53, 10.85, 10.57], [0.02, 10.86, 10.57], [1.78, 13.66, 10.87], [-5.33, 9.06, 12.73], [-3.59, 6.26, 12.99], [0.04, 15.47, 12.99], [1.78, 12.14, 13.82], [5.33, 9.39, 13.86], [-1.78, 3.45, 13.92], [-1.78, 7.15, 13.99], [1.78, 11.28, 15.92], [1.78, 14.98, 15.98], [-5.33, 9.04, 16.05], [-1.78, 6.29, 16.09], [3.59, 12.17, 16.91], [-0.04, 2.96, 16.91], [5.33, 9.37, 17.17], [-1.72, 4.97, 18.88], [-3.46, 7.8, 19.71], [-0.03, 7.92, 19.68], [5.18, 11.27, 20.1], [1.8, 13.86, 19.77], [1.79, 10.63, 19.4], [1.84, 15.98, 20.58], [-1.35, 1.87, 22.28], [-1.64, 7.42, 22.43], [-1.14, 4.08, 23.0], [-5.0, 6.75, 22.92], [3.83, 10.1, 23.1], [0.41, 11.23, 23.12], [2.85, 12.99, 22.6], [5.37, 9.07, 38.22], [-6.07, 9.58, 37.71], [-0.55, 1.38, 36.15], [-4.89, 11.11, 35.52], [-0.55, 1.38, 33.39], [-0.16, 17.25, 32.78], [5.37, 9.06, 31.21], [-6.08, 9.57, 30.59], [5.36, 9.07, 28.46], [-6.09, 9.6, 27.88], [-0.54, 1.41, 26.3], [-4.84, 11.04, 25.75], [0.63, 2.92, 38.22], [-3.71, 12.65, 37.71], [1.82, 4.45, 36.15], [-2.53, 14.18, 35.52], [1.82, 4.45, 33.39], [-4.89, 11.11, 32.78], [0.63, 2.92, 31.21], [-3.71, 12.65, 30.59], [0.63, 2.95, 28.46], [-3.72, 12.67, 27.84], [1.84, 4.43, 26.21], [-2.49, 14.15, 25.68], [3.0, 5.99, 38.22], [-1.34, 15.72, 37.71], [4.18, 7.53, 36.15], [-0.16, 17.25, 35.52], [4.18, 7.53, 33.39], [-2.52, 14.18, 32.78], [3.0, 5.99, 31.21], [-1.34, 15.72, 30.59], [2.99, 5.99, 28.45], [-1.35, 15.71, 27.82], [4.23, 7.51, 26.23], [-0.08, 17.28, 25.8], [1.42, 16.23, 38.22], [-2.92, 7.53, 37.71], [-4.5, 8.55, 36.15], [-1.74, 9.06, 35.52], [-4.5, 8.55, 33.39], [-4.1, 5.99, 32.78], [1.42, 16.23, 31.21], [-2.92, 7.53, 30.59], [1.4, 16.22, 28.48], [-2.9, 7.52, 27.84], [-4.51, 8.54, 26.41], [-1.81, 9.14, 25.76], [-3.31, 10.09, 38.22], [-0.55, 10.6, 37.71], [-2.13, 11.62, 36.15], [0.63, 12.13, 35.52], [-2.13, 11.62, 33.39], [-1.73, 9.06, 32.78], [-3.31, 10.09, 31.21], [-0.55, 10.6, 30.59], [-3.31, 10.09, 28.49], [-0.52, 10.59, 27.87], [-2.1, 11.65, 26.41], [0.58, 12.08, 25.7], [-0.95, 13.16, 38.22], [1.82, 13.67, 37.71], [0.24, 14.69, 36.15], [-4.11, 5.99, 35.52], [0.24, 14.69, 33.39], [0.63, 12.13, 32.78], [-0.94, 13.16, 31.21], [1.82, 13.67, 30.59], [-0.93, 13.16, 28.49], [1.82, 13.66, 27.8], [0.23, 14.68, 26.28], [-4.17, 6.05, 25.69], [2.21, 11.11, 38.22], [4.97, 11.62, 37.71], [3.39, 12.65, 36.15], [-0.95, 3.94, 35.52], [3.39, 12.65, 33.39], [3.79, 10.09, 32.78], [2.21, 11.11, 31.21], [4.97, 11.62, 30.59], [2.23, 11.1, 28.46], [4.96, 11.64, 27.8], [3.36, 12.67, 26.22], [-0.98, 3.96, 25.67], [-2.53, 4.97, 38.22], [0.24, 5.48, 37.71], [-1.34, 6.5, 36.15], [1.42, 7.01, 35.52], [-1.34, 6.5, 33.39], [-0.94, 3.94, 32.78], [-2.52, 4.97, 31.21], [0.24, 5.48, 30.59], [-2.53, 4.97, 28.44], [0.24, 5.49, 27.75], [-1.37, 6.54, 26.19], [1.45, 7.01, 25.61], [-0.16, 8.04, 38.22], [2.61, 8.55, 37.71], [1.03, 9.57, 36.15], [3.79, 10.09, 35.52], [1.03, 9.57, 33.39], [1.42, 7.01, 32.78], [-0.15, 8.04, 31.21], [2.6, 8.55, 30.59], [-0.15, 8.02, 28.46], [2.62, 8.53, 27.8], [1.03, 9.54, 26.32], [3.81, 10.08, 25.7]], "relaxed_positions_A": [[-1.75, 14.21, 6.58], [3.61, 7.66, 6.77], [-0.04, 16.9, 6.75], [-1.79, 11.11, 7.4], [1.76, 4.46, 7.48], [-5.32, 10.32, 7.76], [1.77, 6.72, 7.65], [-1.78, 11.78, 9.55], [5.33, 8.08, 9.74], [-1.79, 14.02, 9.83], [1.76, 7.49, 9.81], [-3.57, 10.85, 10.57], [0.02, 1.64, 10.57], [1.78, 4.44, 10.87], [1.78, 9.06, 12.73], [3.51, 6.26, 12.99], [0.04, 6.26, 12.99], [1.78, 2.93, 13.82], [-1.78, 9.39, 13.86], [-1.78, 12.66, 13.92], [5.33, 7.15, 13.99], [-5.33, 11.28, 15.92], [1.78, 5.77, 15.98], [1.78, 9.04, 16.05], [-1.78, 15.5, 16.09], [-3.51, 12.17, 16.91], [-0.04, 12.17, 16.91], [-1.78, 9.37, 17.17], [-1.75, 14.13, 19.08], [3.64, 7.78, 19.63], [0.01, 16.94, 19.5], [-1.97, 11.19, 20.27], [1.75, 4.68, 19.64], [-5.3, 10.54, 19.48], [1.79, 6.81, 20.46], [-1.74, 11.57, 22.54], [5.49, 7.57, 22.41], [-2.17, 13.79, 22.91], [1.67, 7.01, 22.72], [-3.24, 10.1, 23.38], [0.54, 0.85, 22.45], [1.93, 3.78, 22.72], [-1.75, 4.99, 6.58], [-3.5, 7.66, 6.77], [-0.04, 7.68, 6.75], [5.32, 11.11, 7.4], [1.76, 13.67, 7.48], [1.78, 10.32, 7.76], [1.77, 15.94, 7.65], [-1.78, 2.57, 9.55], [-1.77, 8.08, 9.74], [-1.79, 4.8, 9.83], [-5.34, 7.49, 9.81], [3.53, 10.85, 10.57], [0.02, 10.86, 10.57], [1.78, 13.66, 10.87], [-5.33, 9.06, 12.73], [-3.59, 6.26, 12.99], [0.04, 15.47, 12.99], [1.78, 12.14, 13.82], [5.33, 9.39, 13.86], [-1.78, 3.45, 13.92], [-1.78, 7.15, 13.99], [1.78, 11.28, 15.92], [1.78, 14.98, 15.98], [-5.33, 9.04, 16.05], [-1.78, 6.29, 16.09], [3.59, 12.17, 16.91], [-0.04, 2.96, 16.91], [5.33, 9.37, 17.17], [-1.71, 4.95, 19.01], [-3.44, 7.76, 19.5], [-0.0, 7.84, 19.52], [5.16, 11.22, 20.1], [1.8, 13.85, 19.66], [1.77, 10.6, 19.73], [1.84, 16.0, 20.45], [-1.41, 1.92, 22.37], [-1.63, 7.5, 22.41], [-1.19, 4.15, 22.92], [-5.08, 6.9, 22.69], [3.77, 10.11, 23.04], [0.41, 11.17, 23.02], [2.76, 13.11, 22.67], [5.37, 9.07, 38.24], [-6.07, 9.58, 37.73], [-0.55, 1.39, 36.18], [-4.89, 11.11, 35.54], [-0.55, 1.39, 33.41], [-0.15, 17.26, 32.8], [5.37, 9.06, 31.23], [-6.07, 9.58, 30.61], [5.36, 9.07, 28.44], [-6.08, 9.59, 27.89], [-0.54, 1.4, 26.21], [-4.84, 11.06, 25.79], [0.63, 2.92, 38.24], [-3.7, 12.65, 37.73], [1.82, 4.46, 36.18], [-2.53, 14.19, 35.54], [1.82, 4.46, 33.41], [-4.89, 11.11, 32.8], [0.64, 2.92, 31.23], [-3.71, 12.65, 30.61], [0.63, 2.94, 28.44], [-3.71, 12.66, 27.86], [1.83, 4.44, 26.17], [-2.49, 14.16, 25.7], [3.0, 6.0, 38.24], [-1.34, 15.72, 37.73], [4.19, 7.53, 36.18], [-0.16, 17.26, 35.54], [4.18, 7.53, 33.41], [-2.52, 14.19, 32.8], [3.0, 5.99, 31.23], [-1.34, 15.72, 30.61], [2.99, 5.99, 28.43], [-1.35, 15.72, 27.84], [4.21, 7.52, 26.18], [-0.1, 17.27, 25.84], [1.42, 16.24, 38.24], [-2.91, 7.53, 37.73], [-4.49, 8.55, 36.18], [-1.74, 9.07, 35.54], [-4.5, 8.55, 33.41], [-4.1, 5.99, 32.8], [1.43, 16.23, 31.23], [-2.92, 7.53, 30.61], [1.41, 16.22, 28.47], [-2.91, 7.53, 27.88], [-4.51, 8.54, 26.34], [-1.8, 9.12, 25.8], [-3.31, 10.09, 38.24], [-0.55, 10.6, 37.73], [-2.13, 11.63, 36.18], [0.63, 12.14, 35.54], [-2.13, 11.63, 33.41], [-1.73, 9.07, 32.8], [-3.31, 10.09, 31.23], [-0.55, 10.6, 30.61], [-3.31, 10.1, 28.47], [-0.54, 10.6, 27.88], [-2.11, 11.65, 26.33], [0.59, 12.09, 25.73], [-0.95, 13.16, 38.24], [1.82, 13.68, 37.73], [0.24, 14.7, 36.18], [-4.1, 5.99, 35.54], [0.24, 14.7, 33.41], [0.64, 12.14, 32.8], [-0.94, 13.16, 31.23], [1.82, 13.67, 30.61], [-0.93, 13.17, 28.46], [1.81, 13.66, 27.84], [0.24, 14.68, 26.21], [-4.14, 6.03, 25.8], [2.21, 11.12, 38.24], [4.98, 11.63, 37.73], [3.4, 12.65, 36.18], [-0.95, 3.95, 35.54], [3.4, 12.65, 33.41], [3.79, 10.09, 32.8], [2.21, 11.11, 31.23], [4.97, 11.62, 30.61], [2.23, 11.1, 28.44], [4.98, 11.63, 27.82], [3.37, 12.66, 26.19], [-0.97, 3.96, 25.7], [-2.52, 4.97, 38.24], [0.24, 5.48, 37.73], [-1.34, 6.51, 36.18], [1.42, 7.02, 35.54], [-1.34, 6.51, 33.41], [-0.94, 3.95, 32.8], [-2.52, 4.97, 31.23], [0.24, 5.48, 30.61], [-2.52, 4.97, 28.43], [0.24, 5.49, 27.8], [-1.36, 6.54, 26.16], [1.43, 7.02, 25.67], [-0.16, 8.04, 38.24], [2.61, 8.56, 37.73], [1.03, 9.58, 36.18], [3.79, 10.09, 35.54], [1.03, 9.58, 33.41], [1.42, 7.02, 32.8], [-0.15, 8.04, 31.23], [2.61, 8.55, 30.61], [-0.15, 8.03, 28.45], [2.61, 8.54, 27.83], [1.02, 9.55, 26.26], [3.8, 10.09, 25.71]], "largest_force_eV_per_A": 0.072}, "notes_on_the_results": {"warnings": ["The Fermi level has reached r²SCAN's own conduction band, whose carriers hold it back, so the barriers are less sure. The edges are read just behind the relaxed atoms.", "A negative barrier's size isn't reliable, since the edges were corrected after the charge had settled, and the k-mesh misses the band's extremum. It means that there is little or no barrier, and that the other is about the gap.", "The joined cell has rearranged, moving an atom of Rb in Rb₂ZnCl₄ by 1.4 Å, and another search could end elsewhere."]}, "run_times": ["structure search with the learned potential PET-MAD and D3 (192 atoms): 376 s on 16 vCPUs (AMD EPYC).", "r²SCAN+rVV10 potentials and edges of a bulk crystal in our DFT code (28 atoms): 13 s on 16 vCPUs (AMD EPYC).", "HSE06 band edges of a bulk crystal in our DFT code (28 atoms): 16 s on 60 vCPUs (Intel Xeon).", "r²SCAN+rVV10 relaxation of a slab in our DFT code, 3 runs (84 to 192 atoms): 81 to 712 s each on 16 vCPUs (AMD EPYC).", "r²SCAN+rVV10 single point of a slab in our DFT code (192 atoms): 366 s on 60 vCPUs (Intel Xeon).", "r²SCAN+rVV10 single point of a slab in our DFT code, 2 runs (84 to 108 atoms): 107 to 134 s each on 16 vCPUs (AMD EPYC)."]}